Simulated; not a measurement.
{"material": "P6₃/mmc Co(10-11) on I-42d AgAlTe₂(110)", "family": "metals on semiconductors and insulators", "design": {"substrate": "AgAlTe2", "film": "Co", "fit": 1}, "method": "One abrupt interface between two stoichiometric slabs in vacuum, at 0 K, with the film strained to the substrate. Indices are on the axes of each space group's standard setting. Each crystal was relaxed beforehand in r²SCAN+rVV10 in VASP. The learned potential PET-MAD ranked its faces and endings, and with D3 chose the arrangement, and but for magnetic metals and some other magnets set the film's thinning and inner displacements and each slab's far face, which DFT holds as they are. r²SCAN+rVV10 in our DFT code (PAW, 480 eV, dipole correction) relaxed up to 6 Å on each side of the interface, and the same atoms of each slab alone, for up to three pairs of endings. The values are those of the pair with the highest work of separation less the cost of its two cuts, which is the potential's less what the bare slabs gain in DFT. Band edges are those of the unstrained bulk crystals in HSE06, plus any spin–orbit shift from r²SCAN in VASP, lined up by the atoms' potentials in each slab's middle, and followed to the interface along any field there.", "check_against_measurements": {"summary": "The barriers were compared with published measurements on 249 pairs, whatever face was measured and with a pair's two barriers related by its measured gap, and were 0.45 eV off for electrons and 0.53 for holes (root mean square), with the largest misses on wide gaps. Their differences between two substrates under one metal beat predicting none, though for electrons only narrowly without the gaps of over 5 eV, but those between two metals on one substrate didn't: they were 0.44 eV off against 0.38, though 70% of those measured at 0.2 eV or more had the right sign. The works were compared with those of 62 pairs, mostly from liquid drops on ceramics or glass and then raised by 28% (the median by which the solid metals' calculated surface energies exceed their liquids' measured surface tensions), and were 0.76 J/m² too high on average, most of all on nitrides, SiC and diamond, and their differences were worse than predicting none (1.04 against 0.54 J/m²). The dipole is unchecked. Where two metals' barriers were calculated to differ by 0.65 eV or more, the measured difference was typically a third of that, so a ranking of metals is the calculation's, and may not hold in real contacts. The 25 electron barriers that were calculated at 0.6 eV or less, with 1.5 eV or more for holes, were 0.5 eV too low on average. About a fifth of the library was added after this comparison: most of its magnets, ordered alloys and semimetals, every crystal of over 24 atoms, and those with Pr, Nd or a noble gas. Eleven electron barriers with those metals, seven of them Cr's, were then 0.77 eV off, or 0.43 without Cr on BN, which was 2.2 eV too low. Three more were stopped unfinished.", "properties": {"electron barrier": {"bar": "missed, with an error in a change of substrate of 0.63 eV, against a bar of 0.40 and 1.31 for predicting no change", "least_change_taken_as_resolved": "0.65 eV"}, "hole barrier": {"bar": "missed, with an error in a change of substrate of 0.80 eV, against a bar of 0.40 and 1.71 for predicting no change", "least_change_taken_as_resolved": "0.8 eV"}}, "failed": {"a barrier's change between two metals on one substrate": "an error of 0.44 eV, against a bar of 0.40 and 0.38 for predicting no change", "work of separation": "an error in a change of 1.04 J/m², against a bar of 0.45 and 0.54 for predicting no change"}}, "known_limit": "Against measurements of liquid metals on crystals with a gap, this method's works of separation did worse than predicting no change. They are those of ideal, clean faces, and can be many times the measured ones, above all on diamond, SiC and nitrides. Our DFT code often warns that a k-mesh, which is shifted off Γ, lacks the crystal's symmetry. For 107 bulk crystals with that warning, the HSE06 gaps were within 0.1 eV of VASP's. Its effect on the slabs is untested.", "warnings": ["Nothing tests how far the two crystals would react in time, or whether this interface could be grown. Other faces, endings or oxygen contents can give very different values."], "substrate": {"formula": "AgAlTe2", "space_group": "I-42d", "lattice_lengths_A": [6.338, 6.338, 12.03], "face": "(110)", "cells_in_the_ending": 1, "outer_planes_before_relaxing": "AgAlTe₂, AgAlTe₂ at 2.3 Å", "on_the_relaxed_bare_face": "each element's outermost atom lies at a depth of 0.0 Å for Te, 1.3 Å for Al and 1.3 Å for Ag", "hse06_gap_eV": 1.96, "r2scan_rvv10_gap_without_spin_orbit_coupling_eV": 1.71, "spin_orbit_coupling_included": true, "bare_ionisation_energy_eV": 5.51, "bare_electron_affinity_eV": 3.55}, "film": {"formula": "Co", "space_group": "P6_3/mmc", "lattice_lengths_A": [2.466, 2.466, 4.003], "face": "(10-11)", "cells_in_the_ending": 1, "outer_planes_before_relaxing": "Co, Co at 0.3 Å, Co at 1.9 Å, Co at 2.2 Å", "note": "The lattice lengths are the unstrained crystal's, and the bare levels the strained film's.", "bare_work_function_eV": 4.96}, "fit": "5 cells of Co(10-11) on 1 of AgAlTe₂(110), with [4-51-3] along [1-11], in 53.9 Å² and 106 atoms; the film is strained by −1.2% and −2.4% in the plane and +2.0% along its normal", "values": {"electron_barrier_eV": 0.88, "hole_barrier_eV": 1.08, "work_of_separation_J_per_m2": 1.65, "shortest_distance_across_A": 2.38, "interface_dipole_eV": 0.52}, "standard_errors": {}, "definitions": {"electron_barrier_eV": "The substrate's conduction edge less the Fermi level.", "hole_barrier_eV": "The Fermi level less the substrate's valence edge.", "work_of_separation_J_per_m2": "The energy to part the interface into two relaxed slabs, with the film still strained.", "shortest_distance_across_A": "The shortest distance between an atom of the substrate and one of the film.", "interface_dipole_eV": "How far joining raises the film's levels against the substrate's, from where a common vacuum level puts them."}, "search": ["the learned potential PET-MAD, with D3's dispersion, relaxed 32 placings, and has a work of separation of 2.08 J/m² for this one", "AgAlTe₂ ends, before relaxing and in one cell of its face, in AgAlTe₂, AgAlTe₂ at 2.3 Å", "Co ends, before relaxing and in one cell of its face, in Co, Co at 0.3 Å, Co at 1.9 Å, Co at 2.2 Å", "the potential has no spin, and was given Ni in place of Co", "in the search, ferromagnetic Co kept its bulk's structure throughout"], "other_endings": [], "bonding": "shortest distance across 2.38 Å (Co–Al, the film's atom first); contacts within 1.17 times their covalent radii and 0.7 Å of both atoms' shortest: Co–Al 7.4 per nm² at 2.38–2.51 Å, Co–Te 11.1 per nm² at 2.52–2.89 Å, Co–Ag 7.4 per nm² at 2.65–2.77 Å", "structure": {"cell_A": [[7.501, 0.0, 0.0], [-2.146, 7.187, 0.0], [0.0, 0.0, 46.08]], "symbols": "Te Ag Al Te Te Ag Al Te Te Ag Al Te Te Ag Al Te Te Ag Al Te Te Ag Al Te Te Ag Al Te Te Ag Al Te Te Ag Al Te Co Co Co Co Co Co Co Co Co Co Co Co Co Co Co Co Co Co Co Co Co Co Co Co Co Co Co Co Co Co Co Co Co Co Co Co Co Co Co Co Co Co Co Co Co Co Co Co Co Co Co Co Co Co Co Co Co Co Co Co Co Co Co Co Co Co Co Co Co Co", "substrate_atoms": 36, "positions_from_the_learned_potential_A": [[0.2, 2.84, 6.94], [7.16, 0.5, 8.21], [2.14, 3.8, 8.21], [2.62, 6.29, 7.59], [3.98, 2.7, 9.68], [-0.66, 3.46, 9.49], [3.73, 0.08, 9.77], [-0.85, 6.29, 9.92], [2.86, 6.36, 11.9], [2.68, 3.59, 12.0], [0.0, 0.0, 12.0], [0.08, 2.62, 12.09], [-0.99, 6.22, 14.15], [3.75, -0.0, 14.24], [-1.07, 3.59, 14.24], [3.94, 2.77, 14.33], [0.19, 2.77, 16.39], [0.0, 0.0, 16.48], [2.68, 3.59, 16.48], [2.76, 6.22, 16.57], [3.83, 2.62, 18.63], [-1.07, 3.59, 18.72], [3.75, -0.0, 18.72], [-0.89, 6.36, 18.81], [2.88, 6.33, 20.83], [2.61, 3.58, 20.92], [7.49, 0.01, 20.94], [0.03, 2.63, 21.1], [-1.06, 6.22, 23.11], [1.53, 7.15, 23.1], [6.32, 3.57, 23.23], [3.88, 2.71, 23.27], [0.36, 3.18, 25.34], [-0.01, 0.15, 25.36], [3.47, 2.91, 25.85], [2.84, 6.2, 25.36], [2.01, 0.93, 39.14], [5.16, 7.18, 38.82], [5.28, 5.32, 37.21], [1.36, 0.07, 36.89], [4.91, 6.84, 35.29], [0.99, 1.58, 34.97], [-1.04, 6.92, 33.37], [2.55, 1.66, 33.05], [0.74, 1.24, 31.45], [-1.68, 6.05, 31.13], [2.3, 1.32, 29.52], [0.09, 0.38, 29.2], [5.57, 5.71, 27.6], [1.65, 0.45, 27.28], [1.79, 6.68, 39.14], [-0.42, 5.74, 38.82], [-0.29, 3.89, 37.21], [1.14, 5.82, 36.89], [-0.67, 5.4, 35.29], [2.92, 0.14, 34.97], [0.89, 5.48, 33.37], [4.48, 0.22, 33.05], [0.52, 6.99, 31.45], [0.25, 4.61, 31.13], [2.08, 7.07, 29.52], [-0.13, 6.13, 29.2], [-0.0, 4.27, 27.6], [1.43, 6.2, 27.28], [3.72, 5.25, 39.14], [1.51, 4.3, 38.82], [1.63, 2.45, 37.21], [3.07, 4.38, 36.89], [1.26, 3.96, 35.29], [2.7, 5.89, 34.97], [2.82, 4.04, 33.37], [4.26, 5.97, 33.05], [2.45, 5.56, 31.45], [2.18, 3.17, 31.13], [4.01, 5.63, 29.52], [1.8, 4.69, 29.2], [1.92, 2.84, 27.6], [3.36, 4.77, 27.28], [0.08, 2.37, 39.14], [5.37, 1.43, 38.82], [3.35, 6.76, 37.21], [6.93, 1.5, 36.89], [5.12, 1.09, 35.29], [6.56, 3.02, 34.97], [6.68, 1.17, 33.37], [0.62, 3.1, 33.05], [6.31, 2.68, 31.45], [6.03, 0.3, 31.13], [0.37, 2.76, 29.52], [5.66, 1.81, 29.2], [3.64, 7.15, 27.6], [-0.28, 1.89, 27.28], [5.65, 3.81, 39.14], [3.44, 2.86, 38.82], [3.56, 1.01, 37.21], [5.0, 2.94, 36.89], [3.19, 2.53, 35.29], [4.63, 4.46, 34.97], [4.75, 2.6, 33.37], [-1.31, 4.53, 33.05], [4.38, 4.12, 31.45], [4.1, 1.74, 31.13], [5.94, 4.2, 29.52], [3.73, 3.25, 29.2], [3.85, 1.4, 27.6], [5.29, 3.33, 27.28]], "relaxed_positions_A": [[0.2, 2.84, 6.94], [7.16, 0.5, 8.21], [2.14, 3.8, 8.21], [2.62, 6.29, 7.59], [3.98, 2.7, 9.68], [-0.66, 3.46, 9.49], [3.73, 0.08, 9.77], [-0.85, 6.29, 9.92], [2.86, 6.36, 11.9], [2.68, 3.59, 12.0], [0.0, 0.0, 12.0], [0.08, 2.62, 12.09], [-0.99, 6.22, 14.15], [3.75, 0.0, 14.24], [-1.07, 3.59, 14.24], [3.94, 2.77, 14.33], [0.19, 2.77, 16.39], [0.0, 0.0, 16.48], [2.68, 3.59, 16.48], [2.76, 6.22, 16.57], [3.83, 2.62, 18.63], [-1.07, 3.59, 18.72], [3.75, 0.0, 18.72], [-0.89, 6.36, 18.81], [2.9, 6.31, 20.79], [2.62, 3.57, 20.92], [7.5, 0.03, 20.93], [0.05, 2.64, 21.05], [-1.06, 6.23, 23.09], [1.54, 7.14, 23.02], [6.32, 3.58, 23.17], [3.9, 2.68, 23.22], [0.37, 3.12, 25.25], [0.01, 0.12, 25.39], [3.44, 3.03, 25.76], [2.82, 6.1, 25.29], [1.98, 0.92, 39.15], [5.13, 7.16, 38.83], [5.25, 5.31, 37.23], [1.33, 0.05, 36.91], [4.88, 6.82, 35.31], [0.96, 1.56, 34.99], [-1.06, 6.9, 33.39], [2.52, 1.64, 33.06], [0.72, 1.24, 31.45], [-1.71, 6.02, 31.17], [2.29, 1.32, 29.54], [0.07, 0.36, 29.28], [5.63, 5.76, 27.65], [1.7, 0.45, 27.4], [1.76, 6.67, 39.15], [-0.44, 5.72, 38.83], [-0.32, 3.87, 37.23], [1.12, 5.8, 36.91], [-0.69, 5.38, 35.31], [2.89, 0.13, 34.99], [0.87, 5.46, 33.39], [4.45, 0.2, 33.06], [0.51, 6.99, 31.46], [0.22, 4.58, 31.16], [2.08, 7.08, 29.52], [-0.15, 6.12, 29.29], [0.04, 4.37, 27.59], [1.39, 6.25, 27.36], [3.69, 5.23, 39.15], [1.49, 4.28, 38.83], [1.61, 2.43, 37.23], [3.05, 4.36, 36.91], [1.24, 3.95, 35.31], [2.68, 5.88, 34.99], [2.8, 4.02, 33.39], [4.23, 5.95, 33.06], [2.44, 5.55, 31.45], [2.15, 3.15, 31.15], [4.01, 5.66, 29.52], [1.79, 4.68, 29.25], [1.91, 2.84, 27.67], [3.42, 4.76, 27.38], [0.05, 2.35, 39.15], [5.35, 1.41, 38.83], [3.32, 6.74, 37.23], [6.91, 1.49, 36.91], [5.1, 1.07, 35.31], [6.53, 3.0, 34.99], [6.66, 1.15, 33.39], [0.59, 3.08, 33.06], [6.29, 2.68, 31.45], [6.01, 0.28, 31.17], [0.35, 2.77, 29.52], [5.66, 1.79, 29.28], [3.65, 7.21, 27.56], [-0.3, 1.85, 27.37], [5.62, 3.79, 39.15], [3.42, 2.85, 38.83], [3.54, 0.99, 37.23], [4.98, 2.92, 36.91], [3.17, 2.51, 35.31], [4.61, 4.44, 34.99], [4.73, 2.59, 33.39], [-1.34, 4.52, 33.06], [4.36, 4.12, 31.44], [4.07, 1.71, 31.16], [5.93, 4.22, 29.51], [3.73, 3.24, 29.24], [3.88, 1.47, 27.65], [5.37, 3.29, 27.33]], "largest_force_eV_per_A": 0.077}, "run_times": ["structure search with the learned potential PET-MAD and D3 (106 atoms): 133 s on 16 vCPUs (AMD EPYC).", "r²SCAN+rVV10 potentials and edges of a bulk crystal in our DFT code (8 atoms): 5 s on 16 vCPUs (AMD EPYC).", "HSE06 band edges of a bulk crystal in our DFT code (8 atoms): 17 s on 16 vCPUs (AMD EPYC).", "r²SCAN+rVV10 relaxation of a slab in our DFT code, 3 runs (36 to 106 atoms): 39 to 742 s each on 16 vCPUs (AMD EPYC, Intel Xeon).", "r²SCAN+rVV10 single point of a slab in our DFT code (106 atoms): 677 s on 60 vCPUs (Intel Xeon).", "r²SCAN+rVV10 single point of a slab in our DFT code, 2 runs (36 to 70 atoms): 154 to 214 s each on 16 vCPUs (Intel Xeon)."]}